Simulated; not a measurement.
{"series": "Ordered monolayers: R = 12,12,12-trifluorododecyl; bare Rh(111); 4.60 molecules per nm²", "what_changes": "the head", "about": "These values are gathered from the members' own records, and the series may have further members that aren't given here. A pair of members is compared in the methods that have both. The methods disagree on it if two put it in opposite orders, each by more than any stated margin, and it's otherwise too close to tell if one is within that margin. Signs are counted likewise. A percentage is null where the mean size is within the margin. Agreement between methods doesn't show that they're right.", "quantities": [{"quantity": "the energy of the equation, per molecule, in eV", "methods_and_checks": ["Plane-wave PAW DFT in VASP 6.6.1, at 0 K with no vibrations. rev-vdW-DF2 relaxed the structures, and r²SCAN+rVV10, optB88-vdW and BEEF-vdW are single points on those. These calculations missed our marks against measured monolayers, as their changes of work function are off by 69 to 87%, mostly too negative, and their energies are unchecked. A second, harder search of 55 random layers found a packing over 0.1 eV lower for 3 of them, by up to 0.3 eV (16%). It moved their changes of work function, which depend strongly on the packing, by about 0.14 eV (12%) on average, and by up to 1.6 eV."], "members": [{"member": "R–COOH → RCOO* + ½ H₂", "rev-vdW-DF2": -1.78, "r²SCAN+rVV10": -2.01, "optB88-vdW": -2.31, "BEEF-vdW": -1.4}, {"member": "R–PO(OH)₂ → RPO₃H* + ½ H₂", "rev-vdW-DF2": -2.38, "r²SCAN+rVV10": -2.71, "optB88-vdW": -2.94, "BEEF-vdW": -1.75}, {"member": "R–SH → RS* + ½ H₂", "rev-vdW-DF2": -2.92, "r²SCAN+rVV10": -3.17, "optB88-vdW": -3.3, "BEEF-vdW": -2.28}], "agreement": {"margin": 0.1, "all methods": {"on_each_member's_sign": {"agree": 3, "disagree": 0}, "on_each_pair's_order": {"agree": 3, "disagree": 0}}, "r²SCAN+rVV10 against rev-vdW-DF2": {"on_each_member's_sign": {"agree": 3, "disagree": 0}, "on_each_pair's_order": {"agree": 3, "disagree": 0}, "mean_difference": -0.27, "mean_absolute_difference_as_percent_of_the_mean_size": 11.4, "mean_absolute_difference_in_changes_between_members_as_percent_of_their_mean_size": 8.8}, "optB88-vdW against rev-vdW-DF2": {"on_each_member's_sign": {"agree": 3, "disagree": 0}, "on_each_pair's_order": {"agree": 3, "disagree": 0}, "mean_difference": -0.49, "mean_absolute_difference_as_percent_of_the_mean_size": 20.8, "mean_absolute_difference_in_changes_between_members_as_percent_of_their_mean_size": 15.8}, "BEEF-vdW against rev-vdW-DF2": {"on_each_member's_sign": {"agree": 3, "disagree": 0}, "on_each_pair's_order": {"agree": 3, "disagree": 0}, "mean_difference": 0.55, "mean_absolute_difference_as_percent_of_the_mean_size": 23.3, "mean_absolute_difference_in_changes_between_members_as_percent_of_their_mean_size": 22.8}}}, {"quantity": "the change of work function, in eV", "methods_and_checks": ["Plane-wave PAW DFT in VASP 6.6.1, at 0 K with no vibrations. rev-vdW-DF2 relaxed the structures, and r²SCAN+rVV10, optB88-vdW and BEEF-vdW are single points on those. These calculations missed our marks against measured monolayers, as their changes of work function are off by 69 to 87%, mostly too negative, and their energies are unchecked. A second, harder search of 55 random layers found a packing over 0.1 eV lower for 3 of them, by up to 0.3 eV (16%). It moved their changes of work function, which depend strongly on the packing, by about 0.14 eV (12%) on average, and by up to 1.6 eV."], "members": [{"member": "R–COOH → RCOO* + ½ H₂", "rev-vdW-DF2": 0.05, "r²SCAN+rVV10": 0.13, "optB88-vdW": 0.11, "BEEF-vdW": 0.29}, {"member": "R–PO(OH)₂ → RPO₃H* + ½ H₂", "rev-vdW-DF2": -0.19, "r²SCAN+rVV10": -0.08, "optB88-vdW": -0.14, "BEEF-vdW": 0.06}, {"member": "R–SH → RS* + ½ H₂", "rev-vdW-DF2": 0.16, "r²SCAN+rVV10": 0.23, "optB88-vdW": 0.21, "BEEF-vdW": 0.37}], "agreement": {"margin": 0.3, "all methods": {"on_each_member's_sign": {"agree": 0, "disagree": 0, "too_close_to_tell": 3}, "on_each_pair's_order": {"agree": 1, "disagree": 0, "too_close_to_tell": 2}}, "r²SCAN+rVV10 against rev-vdW-DF2": {"on_each_member's_sign": {"agree": 0, "disagree": 0, "too_close_to_tell": 3}, "on_each_pair's_order": {"agree": 1, "disagree": 0, "too_close_to_tell": 2}, "mean_difference": 0.0867, "mean_absolute_difference_as_percent_of_the_mean_size": null, "mean_absolute_difference_in_changes_between_members_as_percent_of_their_mean_size": null}, "optB88-vdW against rev-vdW-DF2": {"on_each_member's_sign": {"agree": 0, "disagree": 0, "too_close_to_tell": 3}, "on_each_pair's_order": {"agree": 1, "disagree": 0, "too_close_to_tell": 2}, "mean_difference": 0.0533, "mean_absolute_difference_as_percent_of_the_mean_size": null, "mean_absolute_difference_in_changes_between_members_as_percent_of_their_mean_size": null}, "BEEF-vdW against rev-vdW-DF2": {"on_each_member's_sign": {"agree": 0, "disagree": 0, "too_close_to_tell": 3}, "on_each_pair's_order": {"agree": 1, "disagree": 0, "too_close_to_tell": 2}, "mean_difference": 0.233, "mean_absolute_difference_as_percent_of_the_mean_size": null, "mean_absolute_difference_in_changes_between_members_as_percent_of_their_mean_size": null}}}]}